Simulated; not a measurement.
{"material": "Pm-3m LaCd(100) on I4₁/amd NbBO₄(110)", "family": "metals on semiconductors and insulators", "design": {"substrate": "NbBO4", "film": "LaCd", "fit": 1}, "method": "One abrupt interface between two stoichiometric slabs in vacuum, at 0 K, with the film strained to the substrate. Indices are on the axes of each space group's standard setting. Each crystal was relaxed beforehand in r²SCAN+rVV10 in VASP. The learned potential PET-MAD ranked its faces and endings, and with D3 chose the arrangement, and but for magnetic metals and some other magnets set the film's thinning and inner displacements and each slab's far face, which DFT holds as they are. r²SCAN+rVV10 in our DFT code (PAW, 480 eV, dipole correction) relaxed up to 6 Å on each side of the interface, and the same atoms of each slab alone, for up to three pairs of endings. The values are those of the pair with the highest work of separation less the cost of its two cuts, which is the potential's less what the bare slabs gain in DFT. Band edges are those of the unstrained bulk crystals in HSE06, plus any spin–orbit shift from r²SCAN in VASP, lined up by the atoms' potentials in each slab's middle, and followed to the interface along any field there.", "check_against_measurements": {"summary": "The barriers were compared with published measurements on 249 pairs, whatever face was measured and with a pair's two barriers related by its measured gap, and were 0.45 eV off for electrons and 0.53 for holes (root mean square), with the largest misses on wide gaps. Their differences between two substrates under one metal beat predicting none, though for electrons only narrowly without the gaps of over 5 eV, but those between two metals on one substrate didn't: they were 0.44 eV off against 0.38, though 70% of those measured at 0.2 eV or more had the right sign. The works were compared with those of 62 pairs, mostly from liquid drops on ceramics or glass and then raised by 28% (the median by which the solid metals' calculated surface energies exceed their liquids' measured surface tensions), and were 0.76 J/m² too high on average, most of all on nitrides, SiC and diamond, and their differences were worse than predicting none (1.04 against 0.54 J/m²). The dipole is unchecked. Where two metals' barriers were calculated to differ by 0.65 eV or more, the measured difference was typically a third of that, so a ranking of metals is the calculation's, and may not hold in real contacts. The 25 electron barriers that were calculated at 0.6 eV or less, with 1.5 eV or more for holes, were 0.5 eV too low on average. About a fifth of the library was added after this comparison: most of its magnets, ordered alloys and semimetals, every crystal of over 24 atoms, and those with Pr, Nd or a noble gas. Eleven electron barriers with those metals, seven of them Cr's, were then 0.77 eV off, or 0.43 without Cr on BN, which was 2.2 eV too low. Three more were stopped unfinished.", "properties": {"electron barrier": {"bar": "missed, with an error in a change of substrate of 0.63 eV, against a bar of 0.40 and 1.31 for predicting no change", "least_change_taken_as_resolved": "0.65 eV"}, "hole barrier": {"bar": "missed, with an error in a change of substrate of 0.80 eV, against a bar of 0.40 and 1.71 for predicting no change", "least_change_taken_as_resolved": "0.8 eV"}}, "failed": {"a barrier's change between two metals on one substrate": "an error of 0.44 eV, against a bar of 0.40 and 0.38 for predicting no change", "work of separation": "an error in a change of 1.04 J/m², against a bar of 0.45 and 0.54 for predicting no change"}}, "known_limit": "Against measurements of liquid metals on crystals with a gap, this method's works of separation did worse than predicting no change. They are those of ideal, clean faces, and can be many times the measured ones, above all on diamond, SiC and nitrides.", "warnings": ["Nothing tests how far the two crystals would react in time, or whether this interface could be grown. Other faces, endings or oxygen contents can give very different values."], "caution": "Some of these results are doubtful; see the notes after them.", "substrate": {"formula": "NbBO4", "space_group": "I4_1/amd", "lattice_lengths_A": [6.216, 6.216, 5.482], "face": "(110)", "cells_in_the_ending": 1, "outer_planes_before_relaxing": "O₂, NbB at 0.8 Å, O₂ at 1.6 Å, O₂ at 2.2 Å", "on_the_relaxed_bare_face": "each element's outermost atom lies at a depth of 0.0 Å for O, 0.9 Å for B and 1.4 Å for Nb", "hse06_gap_eV": 4.3, "r2scan_rvv10_gap_without_spin_orbit_coupling_eV": 3.18, "spin_orbit_coupling_included": true, "bare_ionisation_energy_eV": 9.48, "bare_electron_affinity_eV": 5.17}, "film": {"formula": "LaCd", "space_group": "Pm-3m", "lattice_lengths_A": [3.905, 3.905, 3.905], "face": "(100)", "cells_in_the_ending": 1, "outer_planes_before_relaxing": "La, Cd at 2.0 Å", "on_the_relaxed_bare_face": "each element's outermost atom lies at a depth of 0.0 Å for La and 1.9 Å for Cd", "note": "The lattice lengths are the unstrained crystal's, and the bare levels the strained film's.", "bare_work_function_eV": 2.98}, "fit": "5 cells of LaCd(100) on 3 of NbBO₄(110), with [011] along [001], in 72.3 Å² and 174 atoms; the film is strained by −0.7% and −4.5% in the plane and +4.8% along its normal", "values": {"electron_barrier_eV": 0.44, "hole_barrier_eV": 3.86, "work_of_separation_J_per_m2": 2.3, "shortest_distance_across_A": 2.22, "interface_dipole_eV": -2.63}, "standard_errors": {}, "definitions": {"electron_barrier_eV": "The substrate's conduction edge less the Fermi level.", "hole_barrier_eV": "The Fermi level less the substrate's valence edge.", "work_of_separation_J_per_m2": "The energy to part the interface into two relaxed slabs, with the film still strained.", "shortest_distance_across_A": "The shortest distance between an atom of the substrate and one of the film.", "interface_dipole_eV": "How far joining raises the film's levels against the substrate's, from where a common vacuum level puts them."}, "search": ["the learned potential PET-MAD, with D3's dispersion, relaxed 32 placings of 2 pairs of endings, and has a work of separation of 2.18 J/m² for this one", "NbBO₄ ends, before relaxing and in one cell of its face, in O₂, NbB at 0.8 Å, O₂ at 1.6 Å, O₂ at 2.2 Å", "LaCd ends, before relaxing and in one cell of its face, in La, Cd at 2.0 Å"], "other_endings": [], "bonding": "shortest distance across 2.22 Å (La–O, the film's atom first); contacts within 1.17 times their covalent radii and 0.7 Å of both atoms' shortest: La–O 13.8 per nm² at 2.22–2.75 Å, La–B 2.8 per nm² at 2.89–2.92 Å, La–Nb 2.8 per nm² at 3.03–3.06 Å", "structure": {"cell_A": [[2.901, 4.652, 0.0], [-12.64, 4.652, 0.0], [0.0, 0.0, 43.2]], "symbols": "O O Nb B O O O O Nb B O O O O Nb B O O O O Nb B O O O O Nb B O O O O Nb B O O O O Nb B O O O O Nb B O O O O Nb B O O O O Nb B O O O O Nb B O O O O Nb B O O O O Nb B O O O O Nb B O O O O Nb B O O O O Nb B O O O O Nb B O O O O Nb B O O O O Nb B O O O O Nb B O O O O Nb B O O O O Nb B O O O O Nb B O O O O Nb B O O Cd La Cd La Cd La Cd La Cd La Cd La Cd La Cd La Cd La Cd La Cd La Cd La Cd La Cd La Cd La", "substrate_atoms": 144, "positions_from_the_learned_potential_A": [[-3.56, 5.7, 7.08], [-8.44, 8.26, 7.07], [-10.05, 4.65, 8.05], [-3.42, 6.98, 7.82], [-4.66, 6.71, 8.69], [-7.37, 7.25, 8.7], [-6.27, 5.02, 9.4], [-8.65, 4.28, 9.41], [-6.01, 6.98, 10.16], [-7.46, 4.65, 10.2], [-7.61, 5.87, 10.97], [-7.3, 3.43, 10.96], [-6.99, 8.08, 11.58], [-5.03, 5.88, 11.58], [-6.32, 2.33, 12.36], [-10.05, 4.65, 12.36], [-11.22, 4.25, 13.15], [-3.7, 5.05, 13.15], [-4.84, 7.38, 13.78], [-7.18, 6.58, 13.78], [-7.46, 4.65, 14.56], [-6.01, 6.98, 14.56], [-9.07, 3.55, 15.35], [-5.85, 5.75, 15.35], [-3.26, 5.75, 15.97], [-8.76, 8.21, 15.97], [-10.05, 4.65, 16.76], [-6.32, 2.33, 16.76], [-4.59, 6.58, 17.55], [-7.43, 7.38, 17.55], [-6.29, 5.05, 18.17], [-8.63, 4.25, 18.17], [-6.01, 6.98, 18.96], [-7.46, 4.65, 18.96], [-7.63, 5.88, 19.74], [-7.3, 3.43, 19.77], [-7.0, 8.07, 20.33], [-5.03, 5.89, 20.42], [-6.31, 2.35, 21.19], [-10.03, 4.63, 21.12], [-11.14, 4.23, 21.96], [-3.72, 5.07, 22.02], [-4.8, 7.35, 22.67], [-7.19, 6.59, 22.57], [-7.51, 4.7, 23.31], [-6.03, 7.02, 23.37], [-9.16, 3.64, 24.1], [-5.96, 5.84, 24.33], [-8.74, 5.7, 7.08], [-0.98, 3.6, 7.07], [0.31, 4.65, 8.05], [-8.6, 6.98, 7.82], [-9.84, 6.71, 8.69], [0.09, 2.6, 8.7], [-11.45, 5.02, 9.4], [1.71, 4.28, 9.41], [1.45, 2.33, 10.16], [-0.0, 0.0, 10.2], [-0.15, 1.22, 10.97], [-9.58, 8.08, 10.96], [0.47, 3.43, 11.58], [-10.21, 5.88, 11.58], [-8.6, 6.98, 12.36], [0.31, 4.65, 12.36], [-0.86, 4.25, 13.15], [-8.88, 5.05, 13.15], [-10.02, 7.38, 13.78], [0.28, 1.93, 13.78], [2.9, 4.65, 14.56], [1.45, 2.33, 14.56], [1.29, 3.55, 15.35], [-11.03, 5.75, 15.35], [-8.44, 5.75, 15.97], [-1.3, 3.55, 15.97], [0.31, 4.65, 16.76], [-8.6, 6.98, 16.76], [-9.77, 6.58, 17.55], [0.03, 2.72, 17.55], [-11.47, 5.05, 18.17], [1.73, 4.25, 18.17], [1.45, 2.33, 18.96], [2.9, 4.65, 18.96], [-0.17, 1.23, 19.75], [-9.59, 8.09, 19.78], [0.44, 3.44, 20.33], [-10.22, 5.87, 20.38], [-8.6, 6.95, 21.12], [0.31, 4.64, 21.11], [-0.82, 4.26, 21.94], [-8.85, 5.01, 21.87], [-9.98, 7.21, 22.74], [0.25, 1.99, 22.57], [-9.75, 9.21, 23.16], [1.35, 2.33, 23.44], [1.38, 3.56, 24.3], [-11.42, 5.79, 24.37], [-1.28, 1.04, 7.08], [-6.16, 3.6, 7.07], [-4.87, 4.65, 8.05], [-1.14, 2.32, 7.82], [-2.38, 2.06, 8.69], [-5.09, 2.6, 8.7], [-1.09, 5.02, 9.4], [-3.47, 4.28, 9.41], [-3.73, 2.33, 10.16], [-2.28, 4.65, 10.2], [-2.43, 5.87, 10.97], [-2.12, 3.43, 10.96], [-4.71, 3.43, 11.58], [-2.75, 1.23, 11.58], [-1.14, 2.33, 12.36], [-4.87, 4.65, 12.36], [-6.04, 4.25, 13.15], [1.48, 5.05, 13.15], [-2.56, 2.72, 13.78], [-4.9, 1.93, 13.78], [-2.28, 4.65, 14.56], [-3.73, 2.33, 14.56], [-3.89, 3.55, 15.35], [-0.67, 5.75, 15.35], [-0.98, 1.1, 15.97], [-6.48, 3.55, 15.97], [-4.87, 4.65, 16.76], [-1.14, 2.33, 16.76], [-2.31, 1.93, 17.55], [-5.15, 2.72, 17.55], [-1.11, 5.05, 18.17], [-3.45, 4.25, 18.17], [-3.73, 2.33, 18.96], [-2.28, 4.65, 18.96], [-2.43, 5.88, 19.78], [-2.13, 3.43, 19.77], [-4.7, 3.44, 20.43], [-2.75, 1.23, 20.38], [-1.15, 2.33, 21.14], [-4.87, 4.67, 21.2], [-6.03, 4.27, 22.02], [1.47, 5.0, 21.91], [-2.48, 2.63, 22.71], [-4.9, 2.04, 22.8], [-2.22, 4.68, 23.25], [-3.64, 2.31, 23.55], [-3.59, 3.57, 24.42], [-0.67, 5.74, 24.4], [-11.56, 4.26, 36.13], [-10.11, 6.58, 34.21], [-11.56, 4.27, 32.17], [-10.09, 6.58, 30.15], [-11.67, 4.34, 27.99], [-10.14, 6.61, 26.07], [-3.4, 2.4, 36.13], [-1.95, 4.72, 34.21], [-3.39, 2.41, 32.17], [-1.94, 4.7, 30.2], [-3.43, 2.33, 28.15], [-2.01, 4.68, 26.27], [0.29, 3.33, 36.13], [-1.16, 1.0, 34.21], [0.3, 3.34, 32.17], [-1.16, 0.99, 30.04], [0.3, 3.29, 28.04], [-1.35, 0.96, 25.65], [-7.87, 5.19, 36.13], [-6.42, 7.51, 34.21], [-7.87, 5.2, 32.17], [-6.46, 7.54, 30.16], [-7.84, 5.13, 28.07], [-6.37, 7.47, 26.2], [-4.18, 6.12, 36.13], [-5.64, 3.79, 34.21], [-4.18, 6.13, 32.17], [-5.6, 3.84, 30.09], [-4.09, 6.26, 28.1], [-5.45, 3.94, 25.8]], "relaxed_positions_A": [[-3.56, 5.7, 7.08], [-8.44, 8.26, 7.07], [-10.05, 4.65, 8.05], [-3.42, 6.98, 7.82], [-4.66, 6.71, 8.69], [-7.37, 7.25, 8.7], [-6.27, 5.02, 9.4], [-8.65, 4.28, 9.41], [-6.01, 6.98, 10.16], [-7.46, 4.65, 10.2], [-7.61, 5.87, 10.97], [-7.3, 3.43, 10.96], [-6.99, 8.08, 11.58], [-5.03, 5.88, 11.58], [-6.32, 2.33, 12.36], [-10.05, 4.65, 12.36], [-11.22, 4.25, 13.15], [-3.7, 5.05, 13.15], [-4.84, 7.38, 13.78], [-7.18, 6.58, 13.78], [-7.46, 4.65, 14.56], [-6.01, 6.98, 14.56], [-9.07, 3.55, 15.35], [-5.85, 5.75, 15.35], [-3.26, 5.75, 15.97], [-8.76, 8.21, 15.97], [-10.05, 4.65, 16.76], [-6.32, 2.33, 16.76], [-4.59, 6.58, 17.55], [-7.43, 7.38, 17.55], [-6.29, 5.05, 18.17], [-8.63, 4.25, 18.17], [-6.01, 6.98, 18.96], [-7.46, 4.65, 18.96], [-7.62, 5.88, 19.73], [-7.31, 3.43, 19.76], [-7.01, 8.07, 20.33], [-5.04, 5.88, 20.41], [-6.32, 2.33, 21.19], [-10.03, 4.64, 21.11], [-11.16, 4.25, 21.94], [-3.72, 5.06, 22.0], [-4.79, 7.33, 22.68], [-7.2, 6.58, 22.56], [-7.51, 4.68, 23.3], [-6.04, 7.0, 23.36], [-9.17, 3.63, 24.06], [-6.01, 5.85, 24.34], [-8.74, 5.7, 7.08], [-0.98, 3.6, 7.07], [0.31, 4.65, 8.05], [-8.6, 6.98, 7.82], [-9.84, 6.71, 8.69], [0.09, 2.6, 8.7], [-11.45, 5.02, 9.4], [1.71, 4.28, 9.41], [1.45, 2.33, 10.16], [-0.0, 0.0, 10.2], [-0.15, 1.22, 10.97], [-9.58, 8.08, 10.96], [0.47, 3.43, 11.58], [-10.21, 5.88, 11.58], [-8.6, 6.98, 12.36], [0.31, 4.65, 12.36], [-0.86, 4.25, 13.15], [-8.88, 5.05, 13.15], [-10.02, 7.38, 13.78], [0.28, 1.93, 13.78], [2.9, 4.65, 14.56], [1.45, 2.33, 14.56], [1.29, 3.55, 15.35], [-11.03, 5.75, 15.35], [-8.44, 5.75, 15.97], [-1.3, 3.55, 15.97], [0.31, 4.65, 16.76], [-8.6, 6.98, 16.76], [-9.77, 6.58, 17.55], [0.03, 2.72, 17.55], [-11.47, 5.05, 18.17], [1.73, 4.25, 18.17], [1.45, 2.33, 18.96], [2.9, 4.65, 18.96], [-0.16, 1.23, 19.75], [-9.59, 8.08, 19.76], [0.47, 3.43, 20.35], [-10.22, 5.88, 20.36], [-8.6, 6.95, 21.12], [0.31, 4.65, 21.13], [-0.81, 4.26, 21.95], [-8.86, 5.02, 21.86], [-9.98, 7.23, 22.7], [0.21, 2.02, 22.65], [-9.74, 9.22, 23.19], [1.38, 2.32, 23.47], [1.48, 3.57, 24.36], [-11.31, 5.78, 24.35], [-1.28, 1.04, 7.08], [-6.16, 3.6, 7.07], [-4.87, 4.65, 8.05], [-1.14, 2.32, 7.82], [-2.38, 2.06, 8.69], [-5.09, 2.6, 8.7], [-1.09, 5.02, 9.4], [-3.47, 4.28, 9.41], [-3.73, 2.33, 10.16], [-2.28, 4.65, 10.2], [-2.43, 5.87, 10.97], [-2.12, 3.43, 10.96], [-4.71, 3.43, 11.58], [-2.75, 1.23, 11.58], [-1.14, 2.33, 12.36], [-4.87, 4.65, 12.36], [-6.04, 4.25, 13.15], [1.48, 5.05, 13.15], [-2.56, 2.72, 13.78], [-4.9, 1.93, 13.78], [-2.28, 4.65, 14.56], [-3.73, 2.33, 14.56], [-3.89, 3.55, 15.35], [-0.67, 5.75, 15.35], [-0.98, 1.1, 15.97], [-6.48, 3.55, 15.97], [-4.87, 4.65, 16.76], [-1.14, 2.33, 16.76], [-2.31, 1.93, 17.55], [-5.15, 2.72, 17.55], [-1.11, 5.05, 18.17], [-3.45, 4.25, 18.17], [-3.73, 2.33, 18.96], [-2.28, 4.65, 18.96], [-2.43, 5.88, 19.76], [-2.13, 3.43, 19.76], [-4.71, 3.42, 20.42], [-2.74, 1.24, 20.39], [-1.13, 2.34, 21.16], [-4.87, 4.66, 21.19], [-6.02, 4.24, 22.03], [1.5, 5.01, 21.94], [-2.48, 2.64, 22.74], [-4.92, 2.0, 22.77], [-2.23, 4.66, 23.28], [-3.69, 2.32, 23.54], [-3.7, 3.55, 24.41], [-0.69, 5.74, 24.39], [-11.59, 4.32, 36.14], [-10.15, 6.64, 34.22], [-11.59, 4.33, 32.18], [-10.1, 6.61, 30.16], [-11.77, 4.38, 27.98], [-10.25, 6.66, 26.19], [-3.43, 2.46, 36.14], [-1.98, 4.78, 34.22], [-3.43, 2.47, 32.18], [-2.02, 4.75, 30.19], [-3.48, 2.33, 28.19], [-2.05, 4.67, 26.31], [0.26, 3.39, 36.14], [-1.19, 1.06, 34.22], [0.26, 3.4, 32.18], [-1.18, 1.08, 30.05], [0.31, 3.44, 28.13], [-1.48, 1.12, 25.57], [-7.91, 5.25, 36.14], [-6.46, 7.57, 34.22], [-7.9, 5.26, 32.18], [-6.52, 7.64, 30.08], [-7.83, 5.21, 28.1], [-6.4, 7.59, 26.17], [-4.22, 6.18, 36.14], [-5.67, 3.85, 34.22], [-4.21, 6.19, 32.18], [-5.62, 3.91, 30.1], [-4.16, 6.32, 28.12], [-5.47, 4.0, 25.86]], "largest_force_eV_per_A": 0.072}, "notes_on_the_results": {"warnings": ["Alone, the slab of NbBO₄ has rearranged, moving an atom of O by 1.2 Å. Its bare levels are that slab's, and the work is measured against it."]}, "run_times": ["structure search with the learned potential PET-MAD and D3 (174 atoms): 397 s on 16 vCPUs (AMD EPYC).", "r²SCAN+rVV10 potentials and edges of a bulk crystal in our DFT code (12 atoms): 6 s on 16 vCPUs (AMD EPYC).", "HSE06 band edges of a bulk crystal in our DFT code (12 atoms): 11 s on 16 vCPUs (AMD EPYC).", "r²SCAN+rVV10 relaxation of a slab in our DFT code, 2 runs (144 to 174 atoms): 270 to 414 s each on 16 vCPUs (AMD EPYC, Intel Xeon).", "r²SCAN+rVV10 single point of a slab in our DFT code (174 atoms): 330 s on 60 vCPUs (Intel Xeon).", "r²SCAN+rVV10 single point of a slab in our DFT code (144 atoms): 155 s on 16 vCPUs (AMD EPYC).", "r²SCAN+rVV10 relaxation of a slab in our DFT code (30 atoms): 130 s on 16 vCPUs (Intel Xeon).", "r²SCAN+rVV10 single point of a slab in our DFT code (30 atoms): 167 s on 16 vCPUs (Intel Xeon)."]}